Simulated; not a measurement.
{"formula": "RaMg2H6", "space_group": "P4/mmm", "property": "effective masses", "method": {"name": "r²SCAN without spin–orbit coupling or phonons, as the bare bands' conductivity masses, averaged over each edge's carriers at 300 K", "program": "The DFT code and BoltzTraP2 26.3.1", "known_error": "In our tests against HSE06 with spin–orbit coupling, r²SCAN's mean masses were 8% off for the electrons of 12 semiconductors and 13% off for the holes of nine, which were mostly too light."}, "notes": ["A carrier's mass is the harmonic mean over directions.", "The distance to the next band is the least at one k-point, among the states within 0.1 eV of the edge.", "The remaining notes are on the crystal's structure and ground state.", "Nearly all the compounds of Ra from which the hull is built are copies of like elements' compounds, so a missing competing phase is likelier than usual.", "The gap in r²SCAN is typically 20 to 30% too narrow, by our tests."], "values": {"electron_mass_mₑ": 0.4, "electron_masses_by_direction_mₑ": {"in the ab plane": 0.37, "along c": 0.5}, "electron_density_of_states_mass_mₑ": 0.4, "effective_density_of_conduction_states_at_300_K_per_cm3": 6.4e+18, "conduction_bottom_at": "M", "distance_to_the_next_conduction_band_eV": 1.33, "hole_mass_mₑ": 0.78, "hole_masses_by_direction_mₑ": {"in the ab plane": 0.53, "along c": 14}, "hole_density_of_states_mass_mₑ": 1.3, "effective_density_of_valence_states_at_300_K_per_cm3": 3.6e+19, "valence_top_at": "Γ", "distance_to_the_next_valence_band_eV": 0.41}, "structure": {"cell": {"a": 3.929, "c": 8.461}, "sites": [["Ra", "1a", 0, 0, 0], ["Mg", "2h", 0.5, 0.5, 0.2878], ["H", "1c", 0.5, 0.5, 0], ["H", "1d", 0.5, 0.5, 0.5], ["H", "4i", 0, 0.5, 0.2324]], "relaxed_in": "r²SCAN", "starting_structure": "a guess, made by putting other elements into another crystal's structure, with its cell estimated from like compounds, by learned potentials and a fit to DFT's volumes"}, "ground_state": {"method": "r²SCAN", "program": "dft", "energy_above_hull_meV_per_atom": 53, "magnetic_order": "none"}, "run_times": {"this_property": ["r²SCAN single point with band energies, 4 runs (9 atoms, 64 k-points): from 6 s (bands at 29 k-points) to 19 s (bands at 194 k-points) on 4 vCPUs (Intel Xeon), summing to 49 s.", "r²SCAN single point with band energies, 2 runs (9 atoms, 64 k-points, bands at 320 k-points): 4 s each on 16 vCPUs.", "BoltzTraP2, band interpolation and Boltzmann transport (9 atoms, 2 bands, 381 irreducible k-points): 20 s on 4 vCPUs (AMD EPYC).", "Together these used 6.7 vCPU-minutes."]}}